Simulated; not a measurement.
{"formula": "EuAu2AlSi", "space_group": "P4/nmm", "property": "plasma frequency and Fermi velocity", "method": {"name": "r²SCAN", "program": "The DFT code and BoltzTraP2 26.3.1", "known_error": "In our tests on 28 metals, its plasma frequencies missed the measured ones by 13% in the median and were mostly too high, most of all in the magnets Fe and FeSn, at 1.7 and 2.6 times the measured."}, "notes": ["BoltzTraP2 interpolated the bands from 12013 irreducible k-points. The sums over the Fermi surface are at 300 K, without spin–orbit coupling. The plasma frequency is Drude's, unscreened. All electrons are taken to have one mean free path λ, which isn't calculated. Correlations that make electrons heavier are left out.", "These are the figures of the magnetic order that is given, and can change much with that order.", "The remaining notes are on the crystal's structure and ground state.", "r²SCAN puts Eu's filled 4f levels too high, which narrows the gap of a compound of divalent Eu or closes it, and its volume can be 5% too small.", "r²SCAN can choose the wrong magnetic order in a metal."], "caution": "The crystal's structure or ground state is in some doubt; see the notes after the results.", "structure": {"origin_choice": 2, "cell": {"a": 4.344, "c": 10.501}, "sites": [["Eu", "2c", 0.25, 0.25, 0.2406], ["Au", "2a", 0.75, 0.25, 0], ["Au", "2c", 0.25, 0.25, 0.6346], ["Al", "2b", 0.75, 0.25, 0.5], ["Si", "2c", 0.25, 0.25, 0.8671]], "relaxed_in": "r²SCAN", "starting_structure": "a guess, made by putting other elements into another crystal's structure, and relaxing or resizing it with learned potentials"}, "values": {"plasma_frequency_eV": 3.61, "rms_fermi_velocity_1e5_m_per_s": 4.44, "resistivity_times_mean_free_path_1e-16_ohm_m2": 18.3, "lowest_plasma_frequency_eV": 3.6, "highest_plasma_frequency_eV": 3.63, "resistivity_times_mean_free_path_along_best_axis_1e-16_ohm_m2": 17.2, "resistivity_times_mean_free_path_along_worst_axis_1e-16_ohm_m2": 18.8}, "ground_state": {"method": "r²SCAN", "program": "dft", "energy_above_hull_meV_per_atom": 0, "magnetic_order": "antiferromagnetic"}, "notes_on_the_results": {"notes": ["The plasma frequency is 3.60 eV in the ab plane and 3.63 along c, with a root mean square of 3.61. On their own k-mesh, these sums have 0.50 states per eV and atom at the Fermi level.", "The resistivity times λ is 18.8 × 10⁻¹⁶ Ω m² in the ab plane and 17.2 along c, with a harmonic mean of 18.3.", "The remaining notes are on the crystal's structure and ground state.", "Spin–orbit coupling takes the ground state's density of states at the Fermi level from 0.50 to 0.67 per eV per atom. So large a change may come from a sharp peak, and is then unreliable."]}, "run_times": {"this_property": ["r²SCAN single point with band energies, 61 runs (20 atoms, 216 k-points, spin-polarised): from 28 s (bands at 50 k-points) to 6.5 min (bands at 364 k-points) on 16 vCPUs, summing to 97 min.", "BoltzTraP2, band interpolation and Boltzmann transport, 5 runs (20 atoms, 48 bands): from 11 s (50 irreducible k-points) to 40 s (1,573 irreducible k-points) on 4 vCPUs (Intel Xeon), summing to 1.8 min.", "BoltzTraP2, band interpolation and Boltzmann transport, 2 runs (20 atoms, 48 bands): 1.9 min (4,356 irreducible k-points) and 9.4 min (12,013 irreducible k-points) on 32 vCPUs.", "Together these used 32 vCPU-hours."]}}